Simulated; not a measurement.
{"series": "Wet etching by water, helped by H₂SO₄, with 3 further water molecules: Si–OSiH₃, with F or CH₃ on the centre", "what_changes": "the number of CH₃ groups on the centre", "about": "These values are gathered from the members' own records, and the series may have further members that aren't given here. A pair of members is compared in the methods that have both. The methods disagree on it if two put it in opposite orders, each by more than any stated margin, and it's otherwise too close to tell if one is within that margin. Signs are counted likewise. A percentage is null where the mean size is within the margin. Agreement between methods doesn't show that they're right.", "quantities": [{"quantity": "the free-energy barrier at 25 °C, in kJ/mol, as the largest rise from the separate reactants, their complex or an intermediate", "methods_and_checks": ["Each cluster is a free molecule, whose name gives the bond that breaks after a dash, or as atoms 1 and 2 of its SMILES, and one step's rate isn't a film's etch rate. The functionals' values are def2-TZVPD single points by PySCF 2.15.1, in SMD water unless another continuum is named, on B3LYP-D4's structures, which a learned potential proposed, and with B3LYP-D4's vibrations. Any CCSD(T) is Psi4 1.11's DLPNO, with MP2's correction to the basis limit and ωB97M-V's solvation. The separate reactants are the cluster alone, and the etchant with its waters, each at 1 mol/L but for water, which is pure. Every method's barrier is along the path whose top is the lowest found by ωB97M-V, though it may start from a minimum beside that path, and every method's highest free energy is on that same path, which needn't be the lowest by the other methods. These calculations missed their check against measurements. ωB97M-V's barriers are 13 kJ/mol (17%) off on average for molecules in water, and order 49 of 53 clearly different pairs rightly, but its differences are about as far off as the measured ones are large. Against films' etch rates it's 27 kJ/mol (30%) off for Si, Ge and their compounds, and 44 (54%) too low for metals' oxides. It orders only 24 of 35 clear pairs of films rightly, and wrongly makes nitride faster than silica in dilute HF, and Ge slower than Si in H₂O₂.", "Water's own path also runs in such a bath, so a barrier above water's doesn't mean that this etchant slows the step.", "The etchant's parts start together, and the cost of bringing them together from a dilute bath is left out."], "members": [{"member": "SiF₃–OSiH₃", "note": "Associative. Its zero leaves out the coming together of HSO₄⁻ and H₃O⁺ from a dilute bath, whose free energy is +13 kJ/mol by ωB97M-V at 1 mol/L, from three waters round each.", "ωB97M-V": 45.8, "PBE0-D3(BJ)": 50.7, "r²SCAN-D4": 46.5, "LC-ωPBE-D3(BJ)": 49.2, "ωB97M-V in C-PCM": 54.8}, {"member": "Si(CH₃)₃–OSiH₃", "note": "Associative. Its zero leaves out the coming together of HSO₄⁻ and H₃O⁺ from a dilute bath, whose free energy is +13 kJ/mol by ωB97M-V at 1 mol/L, from three waters round each.", "ωB97M-V": 87.3, "PBE0-D3(BJ)": 95.3, "r²SCAN-D4": 95.7, "LC-ωPBE-D3(BJ)": 91.4, "ωB97M-V in C-PCM": 86.2}], "agreement": {"margin": 4.0, "all methods": {"on_each_member's_sign": {"agree": 2, "disagree": 0}, "on_each_pair's_order": {"agree": 1, "disagree": 0}}, "PBE0-D3(BJ) against ωB97M-V": {"on_each_member's_sign": {"agree": 2, "disagree": 0}, "on_each_pair's_order": {"agree": 1, "disagree": 0}, "mean_difference": 6.45, "mean_absolute_difference_as_percent_of_the_mean_size": 9.7, "mean_absolute_difference_in_changes_between_members_as_percent_of_their_mean_size": 7.5}, "r²SCAN-D4 against ωB97M-V": {"on_each_member's_sign": {"agree": 2, "disagree": 0}, "on_each_pair's_order": {"agree": 1, "disagree": 0}, "mean_difference": 4.55, "mean_absolute_difference_as_percent_of_the_mean_size": 6.8, "mean_absolute_difference_in_changes_between_members_as_percent_of_their_mean_size": 18.6}, "LC-ωPBE-D3(BJ) against ωB97M-V": {"on_each_member's_sign": {"agree": 2, "disagree": 0}, "on_each_pair's_order": {"agree": 1, "disagree": 0}, "mean_difference": 3.75, "mean_absolute_difference_as_percent_of_the_mean_size": 5.6, "mean_absolute_difference_in_changes_between_members_as_percent_of_their_mean_size": 1.7}, "ωB97M-V in C-PCM against ωB97M-V": {"on_each_member's_sign": {"agree": 2, "disagree": 0}, "on_each_pair's_order": {"agree": 1, "disagree": 0}, "mean_difference": 3.95, "mean_absolute_difference_as_percent_of_the_mean_size": 7.6, "mean_absolute_difference_in_changes_between_members_as_percent_of_their_mean_size": 24.3}}}, {"quantity": "the path's highest free energy above the separate reactants at 25 °C, in kJ/mol", "methods_and_checks": ["Each cluster is a free molecule, whose name gives the bond that breaks after a dash, or as atoms 1 and 2 of its SMILES, and one step's rate isn't a film's etch rate. The functionals' values are def2-TZVPD single points by PySCF 2.15.1, in SMD water unless another continuum is named, on B3LYP-D4's structures, which a learned potential proposed, and with B3LYP-D4's vibrations. Any CCSD(T) is Psi4 1.11's DLPNO, with MP2's correction to the basis limit and ωB97M-V's solvation. The separate reactants are the cluster alone, and the etchant with its waters, each at 1 mol/L but for water, which is pure. Every method's barrier is along the path whose top is the lowest found by ωB97M-V, though it may start from a minimum beside that path, and every method's highest free energy is on that same path, which needn't be the lowest by the other methods. These calculations missed their check against measurements. ωB97M-V's barriers are 13 kJ/mol (17%) off on average for molecules in water, and order 49 of 53 clearly different pairs rightly, but its differences are about as far off as the measured ones are large. Against films' etch rates it's 27 kJ/mol (30%) off for Si, Ge and their compounds, and 44 (54%) too low for metals' oxides. It orders only 24 of 35 clear pairs of films rightly, and wrongly makes nitride faster than silica in dilute HF, and Ge slower than Si in H₂O₂.", "Water's own path also runs in such a bath, so a barrier above water's doesn't mean that this etchant slows the step.", "The etchant's parts start together, and the cost of bringing them together from a dilute bath is left out."], "members": [{"member": "SiF₃–OSiH₃", "ωB97M-V": 45.8, "PBE0-D3(BJ)": 50.7, "r²SCAN-D4": 46.5, "LC-ωPBE-D3(BJ)": 49.2, "ωB97M-V in C-PCM": 54.8}, {"member": "Si(CH₃)₃–OSiH₃", "ωB97M-V": 87.3, "PBE0-D3(BJ)": 95.3, "r²SCAN-D4": 95.7, "LC-ωPBE-D3(BJ)": 91.4, "ωB97M-V in C-PCM": 86.2}], "agreement": {"margin": 4.0, "all methods": {"on_each_member's_sign": {"agree": 2, "disagree": 0}, "on_each_pair's_order": {"agree": 1, "disagree": 0}}, "PBE0-D3(BJ) against ωB97M-V": {"on_each_member's_sign": {"agree": 2, "disagree": 0}, "on_each_pair's_order": {"agree": 1, "disagree": 0}, "mean_difference": 6.45, "mean_absolute_difference_as_percent_of_the_mean_size": 9.7, "mean_absolute_difference_in_changes_between_members_as_percent_of_their_mean_size": 7.5}, "r²SCAN-D4 against ωB97M-V": {"on_each_member's_sign": {"agree": 2, "disagree": 0}, "on_each_pair's_order": {"agree": 1, "disagree": 0}, "mean_difference": 4.55, "mean_absolute_difference_as_percent_of_the_mean_size": 6.8, "mean_absolute_difference_in_changes_between_members_as_percent_of_their_mean_size": 18.6}, "LC-ωPBE-D3(BJ) against ωB97M-V": {"on_each_member's_sign": {"agree": 2, "disagree": 0}, "on_each_pair's_order": {"agree": 1, "disagree": 0}, "mean_difference": 3.75, "mean_absolute_difference_as_percent_of_the_mean_size": 5.6, "mean_absolute_difference_in_changes_between_members_as_percent_of_their_mean_size": 1.7}, "ωB97M-V in C-PCM against ωB97M-V": {"on_each_member's_sign": {"agree": 2, "disagree": 0}, "on_each_pair's_order": {"agree": 1, "disagree": 0}, "mean_difference": 3.95, "mean_absolute_difference_as_percent_of_the_mean_size": 7.6, "mean_absolute_difference_in_changes_between_members_as_percent_of_their_mean_size": 24.3}}}]}